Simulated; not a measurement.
{"formula": "ZrPt7Si2", "space_group": "I4/mmm", "property": "Bader charges", "method": {"name": "r²SCAN, with Bader's analysis of the density", "program": "our DFT code", "known_error": "In our tests on over 100 crystals, our DFT code's and VASP's mean charges of an element differed by 0.01 e in the median, and by about 0.3 e at most, in perchlorates, where our DFT code's match a calculation with all the electrons."}, "notes": ["Sites are numbered by element in the order of the structure's list, and are given only where an element's atoms differ by 0.05 e or more.", "A Bader charge is not an oxidation state: in a salt it's usually smaller, and in an alloy it also counts how the atoms share the space.", "Our own script averages the atoms' charges, and gives any maximum of the density on a bond between two like atoms of a non-metal or metalloid to those atoms.", "Electrons between the atoms, as in an electride, count as an atom's unless the density has a maximum there.", "The values leave out spin–orbit coupling."], "values": {"mean_charges_e": {"Zr": 1.98, "Pt": -0.73, "Si": 1.57}, "charges_of_unlike_sites_e": {"Pt1": -0.68, "Pt2": -0.74, "Pt3": -0.74}, "mean_basin_volumes_Å3": {"Zr": 11.5, "Pt": 18.7, "Si": 7.6}}, "structure": {"cell": {"a": 3.991, "c": 19.793}, "sites": [["Zr", "2a", 0, 0, 0], ["Pt", "2b", 0, 0, 0.5], ["Pt", "4d", 0, 0.5, 0.25], ["Pt", "8g", 0, 0.5, 0.1038], ["Si", "4e", 0, 0, 0.3239]], "relaxed_in": "r²SCAN", "starting_structure": "a guess, made by putting other elements into another crystal's structure, and relaxing or resizing it with learned potentials"}, "ground_state": {"method": "r²SCAN", "program": "our DFT code", "energy_above_hull_meV_per_atom": 3, "magnetic_order": "none"}, "run_times": {"this_property": ["Our DFT code, r²SCAN single point with Bader charges (10 atoms, 675 k-points): 44 s on 4 vCPUs (AMD EPYC)."]}}